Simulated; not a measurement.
{"series": "Adsorption of CFx on bare α-Al₂O₃(0001)", "what_changes": "the number of F", "about": "These values are gathered from the members' own records, and the series may have further members that aren't given here. A pair of members is compared in the methods that have both. The methods disagree on it if two put it in opposite orders, each by more than any stated margin, and it's otherwise too close to tell if one is within that margin. Signs are counted likewise. A percentage is null where the mean size is within the margin. Agreement between methods doesn't show that they're right.", "quantities": [{"quantity": "adsorption energy, in eV", "methods_and_checks": ["Plane-wave PAW DFT, with one adsorbate in a periodic slab's cell. A learned potential proposed the poses, r²SCAN+rVV10 relaxed the best, and the other functionals took its lowest structure, which they relaxed again on metals and left as it was elsewhere, so another form may be lower in them. Each value is for the lowest structure found in which the adsorbate stays whole, counted from the clean slab and the free adsorbate, and is negative for binding. A member that reacted in every start, or in effect in its lowest structure, is missing. Reactions weren't searched for and no barrier was calculated, so a member with no remark on a lower product may be only metastable too. Members can also differ in their cell, as each one's coverage shows, and unlike surfaces in their slab's thickness and in how fully they're ended."], "members": [{"member": "CF", "note": "0.7 per nm²; C bonded to the surface's Al at 1.91 Å; the search also met a lower product of a reaction, at -2.81 eV in r²SCAN+rVV10; its class is unchecked against measurements", "r²SCAN+rVV10": -1.75, "rev-vdW-DF2": -1.64, "RPBE-D3": -1.48, "HSE06-D3": -1.65, "ωB97M-V": -1.4}, {"member": "CF2", "note": "0.7 per nm²; C bonded to the surface's Al at 2.02 Å; the search also met a lower product of a reaction, at -2.63 eV in r²SCAN+rVV10; its class is unchecked against measurements", "r²SCAN+rVV10": -1.4, "rev-vdW-DF2": -1.27, "RPBE-D3": -1.15, "HSE06-D3": -1.24, "ωB97M-V": -1.07}, {"member": "CF3", "note": "0.7 per nm²; F bonded to the surface's Al at 2.05 Å; its class is unchecked against measurements", "r²SCAN+rVV10": -0.45, "rev-vdW-DF2": -0.31, "RPBE-D3": -0.22, "HSE06-D3": -0.34, "ωB97M-V": -0.41}, {"member": "CF4", "note": "0.7 per nm²; F bonded to the surface's Al at 2.05 Å; its class is unchecked against measurements", "r²SCAN+rVV10": -0.45, "rev-vdW-DF2": -0.31, "RPBE-D3": -0.21, "HSE06-D3": -0.34, "ωB97M-V": -0.42}], "agreement": {"margin": 0.05, "all methods": {"on_each_member's_sign": {"agree": 4, "disagree": 0}, "on_each_pair's_order": {"agree": 5, "disagree": 0, "too_close_to_tell": 1}}, "rev-vdW-DF2 against r²SCAN+rVV10": {"on_each_member's_sign": {"agree": 4, "disagree": 0}, "on_each_pair's_order": {"agree": 5, "disagree": 0, "too_close_to_tell": 1}, "mean_difference": 0.13, "mean_absolute_difference_as_percent_of_the_mean_size": 12.8, "mean_absolute_difference_in_changes_between_members_as_percent_of_their_mean_size": 2.1}, "RPBE-D3 against r²SCAN+rVV10": {"on_each_member's_sign": {"agree": 4, "disagree": 0}, "on_each_pair's_order": {"agree": 5, "disagree": 0, "too_close_to_tell": 1}, "mean_difference": 0.247, "mean_absolute_difference_as_percent_of_the_mean_size": 24.4, "mean_absolute_difference_in_changes_between_members_as_percent_of_their_mean_size": 2.7}, "HSE06-D3 against r²SCAN+rVV10": {"on_each_member's_sign": {"agree": 4, "disagree": 0}, "on_each_pair's_order": {"agree": 5, "disagree": 0, "too_close_to_tell": 1}, "mean_difference": 0.12, "mean_absolute_difference_as_percent_of_the_mean_size": 11.9, "mean_absolute_difference_in_changes_between_members_as_percent_of_their_mean_size": 3.7}, "ωB97M-V against r²SCAN+rVV10": {"on_each_member's_sign": {"agree": 4, "disagree": 0}, "on_each_pair's_order": {"agree": 5, "disagree": 0, "too_close_to_tell": 1}, "mean_difference": 0.188, "mean_absolute_difference_as_percent_of_the_mean_size": 18.5, "mean_absolute_difference_in_changes_between_members_as_percent_of_their_mean_size": 25.8}}}]}